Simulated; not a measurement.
{"material": "Pna2₁ MgSiN₂(120) on P6₃/mmc BaAgSb(10-12)", "family": "junctions of semiconductors and insulators", "design": {"substrate": "BaAgSb", "film": "MgSiN2", "fit": 1}, "method": "One abrupt interface between two stoichiometric slabs in vacuum, at 0 K, with the film strained to the substrate. Indices are on the axes of each space group's standard setting. Each crystal was relaxed beforehand in r²SCAN+rVV10 in VASP. The learned potential PET-MAD ranked its faces and endings, and with D3 chose the arrangement, and but for magnetic metals and some other magnets set the film's thinning and inner displacements and each slab's far face, which DFT holds as they are. r²SCAN+rVV10 in our DFT code (PAW, 480 eV, dipole correction) relaxed up to 6 Å on each side of the interface, and the same atoms of each slab alone, for up to three pairs of endings. The values are those of the pair with the highest work of separation less the cost of its two cuts, which is the potential's less what the bare slabs gain in DFT. Band edges are those of the unstrained bulk crystals in HSE06, plus any spin–orbit shift from r²SCAN in VASP, lined up by the atoms' potentials in each slab's middle, and followed to the interface along any field there.", "check_against_measurements": {"summary": "The valence offsets were compared with published measurements on 103 pairs, whatever face was measured, and the conduction offsets on 40, many of them derived from measured gaps. They were 0.91 and 0.93 eV off (root mean square). Half of the valence offsets were within 0.38 eV, but 19 missed by over 1 eV, and the worst by 3.9 eV. Sorted afterwards, those with a face that is said to be made neutral by a partly filled plane, or with a warning of a field, did no better than predicting no change, and those with a gap of over 6 eV were about 1.2 eV off. The work and the dipole are unchecked. About a fifth of the library was added after this comparison: most of its magnets, ordered alloys and semimetals, every crystal of over 24 atoms, and those with Pr, Nd or a noble gas.", "properties": {"valence offset": {"bar": "missed, with a mean error in a change of 0.92 eV, against a bar of 0.35 and 1.76 for predicting no change", "least_change_taken_as_resolved": "0.95 eV"}, "conduction offset": {"bar": "missed, with a mean error in a change of 0.70 eV, against a bar of 0.35 and 1.42 for predicting no change", "least_change_taken_as_resolved": "0.95 eV"}}}, "warnings": ["Nothing tests how far the two crystals would react in time, or whether this interface could be grown. Other faces, endings or oxygen contents can give very different values."], "substrate": {"formula": "BaAgSb", "space_group": "P6_3/mmc", "lattice_lengths_A": [4.844, 4.844, 9.208], "face": "(10-12)", "cells_in_the_ending": 1, "outer_planes_before_relaxing": "AgSb, Ba₂ at 0.5 Å, AgSb at 1.0 Å", "on_the_relaxed_bare_face": "each element's outermost atom lies at a depth of 0.0 Å for Sb, 0.2 Å for Ag and 0.3 Å for Ba", "hse06_gap_eV": 0.35, "r2scan_rvv10_gap_without_spin_orbit_coupling_eV": 0.26, "spin_orbit_coupling_included": true, "bare_ionisation_energy_eV": 3.27, "bare_electron_affinity_eV": 2.92}, "film": {"formula": "MgSiN2", "space_group": "Pna2_1", "lattice_lengths_A": [5.261, 6.445, 4.974], "face": "(120)", "cells_in_the_ending": 1, "outer_planes_before_relaxing": "Mg₂Si₂N₂, N₂ at 0.4 Å, Mg₂Si₂N₂ at 1.1 Å, N₂ at 1.3 Å", "on_the_relaxed_bare_face": "each element's outermost atom lies at a depth of 0.0 Å for N, 0.3 Å for Mg and 0.6 Å for Si", "note": "The lattice lengths are the unstrained crystal's, and the bare levels the strained film's.", "hse06_gap_eV": 5.59, "r2scan_rvv10_gap_without_spin_orbit_coupling_eV": 4.77, "spin_orbit_coupling_included": false, "bare_ionisation_energy_eV": 6.52, "bare_electron_affinity_eV": 0.93}, "fit": "1 cell of MgSiN₂(120) on 1 of BaAgSb(10-12), with [001] along [1-210], in 60.3 Å² and 160 atoms; the film is strained by +1.0% and −2.6% in the plane and +0.6% along its normal", "values": {"valence_offset_eV": -2.84, "conduction_offset_eV": 2.4, "work_of_separation_J_per_m2": 1.44, "shortest_distance_across_A": 2.45, "interface_dipole_eV": 0.41, "alignment": "straddling (type I), with the lower conduction edge in BaAgSb and the higher valence edge in BaAgSb"}, "standard_errors": {}, "definitions": {"valence_offset_eV": "The film's valence edge less the substrate's.", "conduction_offset_eV": "The film's conduction edge less the substrate's.", "work_of_separation_J_per_m2": "The energy to part the interface into two relaxed slabs, with the film still strained.", "shortest_distance_across_A": "The shortest distance between an atom of the substrate and one of the film.", "interface_dipole_eV": "How far joining raises the film's levels against the substrate's, from where a common vacuum level puts them."}, "search": ["the learned potential PET-MAD, with D3's dispersion, relaxed 32 placings, and has a work of separation of 1.47 J/m² for this one", "BaAgSb ends, before relaxing and in one cell of its face, in AgSb, Ba₂ at 0.5 Å, AgSb at 1.0 Å", "MgSiN₂ ends, before relaxing and in one cell of its face, in Mg₂Si₂N₂, N₂ at 0.4 Å, Mg₂Si₂N₂ at 1.1 Å, N₂ at 1.3 Å"], "other_endings": [], "bonding": "shortest distance across 2.45 Å (N–Ag, the film's atom first); contacts within 1.17 times their covalent radii and 0.7 Å of both atoms' shortest: N–Ag 1.7 per nm² at 2.45 Å, Si–Sb 1.7 per nm² at 2.67 Å, N–Ba 3.3 per nm² at 2.87–2.88 Å, Mg–Ag 1.7 per nm² at 2.92 Å, Mg–Sb 3.3 per nm² at 2.98–3.09 Å, Si–Ba 3.3 per nm² at 3.26–3.39 Å, Mg–Ba 1.7 per nm² at 3.52 Å", "structure": {"cell_A": [[4.844, 0.0, 0.0], [0.0, 12.457, 0.0], [0.0, 0.0, 56.0]], "symbols": "Ag Sb Ba Ba Ag Sb Ag Sb Ba Ba Ag Sb Ag Sb Ba Ba Ag Sb Ag Sb Ba Ba Ag Sb Ag Sb Ba Ba Ag Sb Ag Sb Ba Ba Ag Sb Ag Sb Ba Ba Ag Sb Ag Sb Ba Ba Ag Sb N N Si Si Mg Mg N N N N Mg Mg Si Si N N N N Si Si Mg Mg N N N N Mg Mg Si Si N N N N Si Si Mg Mg N N N N Mg Mg Si Si N N N N Si Si Mg Mg N N N N Mg Mg Si Si N N N N Si Si Mg Mg N N N N Mg Mg Si Si N N N N Si Si Mg Mg N N N N Mg Mg Si Si N N N N Si Si Mg Mg N N N N Mg Mg Si Si N N", "substrate_atoms": 48, "positions_from_the_learned_potential_A": [[2.42, 1.59, 6.98], [0.01, 7.75, 6.73], [2.42, 5.28, 7.03], [0.0, 11.23, 7.22], [2.43, 8.71, 7.68], [0.0, 2.49, 7.56], [0.0, 4.4, 9.66], [2.42, 10.69, 9.69], [0.0, 7.98, 10.23], [2.42, 1.77, 10.31], [0.0, 11.58, 10.77], [2.42, 5.3, 10.74], [2.42, 7.2, 12.83], [4.84, 0.97, 12.83], [2.42, 10.79, 13.34], [0.0, 4.56, 13.34], [2.42, 1.92, 13.86], [0.0, 8.14, 13.86], [4.84, 10.03, 15.93], [2.42, 3.8, 15.93], [0.0, 1.16, 16.44], [2.42, 7.38, 16.44], [0.0, 4.74, 16.96], [2.42, 10.97, 16.96], [2.42, 0.4, 19.03], [4.84, 6.62, 19.03], [2.42, 3.98, 19.55], [-0.0, 10.21, 19.55], [2.42, 7.57, 20.06], [0.0, 1.34, 20.06], [4.84, 3.22, 22.13], [2.42, 9.45, 22.13], [-0.0, 6.81, 22.65], [2.42, 0.58, 22.65], [0.0, 10.39, 23.16], [2.42, 4.16, 23.16], [2.41, 6.04, 25.2], [0.0, 12.28, 25.25], [2.42, 9.64, 25.69], [4.84, 3.38, 25.8], [2.43, 0.73, 26.35], [4.83, 6.99, 26.21], [0.03, 8.97, 28.18], [2.43, 2.73, 28.34], [4.82, 0.07, 29.15], [2.33, 6.27, 28.71], [4.82, 3.52, 29.47], [2.46, 9.76, 29.2], [2.81, 10.76, 49.27], [2.56, 1.72, 49.06], [4.4, 7.67, 48.65], [4.31, 10.73, 48.71], [4.55, 4.57, 48.93], [4.57, 1.46, 48.95], [2.81, 7.46, 48.91], [2.54, 4.61, 48.71], [0.13, 9.2, 48.26], [0.41, 6.34, 48.18], [2.19, 12.39, 48.25], [2.14, 9.23, 48.18], [2.15, 3.02, 48.07], [2.14, 6.11, 48.06], [0.16, 12.09, 47.97], [0.4, 3.05, 47.82], [2.82, 2.89, 46.45], [2.53, 6.27, 46.33], [4.54, 12.23, 46.25], [4.52, 2.86, 46.27], [4.61, 9.19, 46.13], [4.62, 5.98, 46.17], [2.83, 12.01, 46.19], [2.52, 9.17, 46.01], [0.12, 1.3, 45.56], [0.41, 10.93, 45.37], [2.2, 4.43, 45.33], [2.21, 1.31, 45.33], [2.12, 7.61, 45.29], [2.13, 10.73, 45.29], [0.13, 4.2, 45.21], [0.4, 7.59, 45.07], [2.82, 7.39, 43.73], [2.54, 10.79, 43.57], [4.54, 4.28, 43.52], [4.54, 7.38, 43.51], [4.63, 1.23, 43.49], [4.62, 10.55, 43.46], [2.82, 4.08, 43.41], [2.54, 1.24, 43.23], [0.12, 5.83, 42.8], [0.4, 2.99, 42.62], [2.2, 8.97, 42.57], [2.2, 5.83, 42.54], [2.12, 12.14, 42.52], [2.12, 2.79, 42.51], [0.12, 8.73, 42.46], [0.4, 12.13, 42.3], [2.82, 11.92, 40.97], [2.54, 2.87, 40.81], [4.54, 8.81, 40.75], [4.54, 11.91, 40.74], [4.63, 5.76, 40.72], [4.62, 2.62, 40.7], [2.82, 8.61, 40.65], [2.54, 5.77, 40.47], [0.12, 10.36, 40.03], [0.4, 7.52, 39.86], [2.2, 1.04, 39.81], [2.2, 10.36, 39.78], [2.12, 4.21, 39.76], [2.12, 7.32, 39.75], [0.12, 0.8, 39.69], [0.4, 4.2, 39.54], [2.82, 3.99, 38.2], [2.54, 7.4, 38.05], [4.54, 0.88, 37.99], [4.54, 3.98, 37.98], [4.63, 10.29, 37.96], [4.62, 7.15, 37.93], [2.82, 0.68, 37.88], [2.54, 10.3, 37.7], [0.12, 2.43, 37.27], [0.4, 12.05, 37.09], [2.2, 5.57, 37.04], [2.2, 2.43, 37.01], [2.12, 8.74, 36.99], [2.12, 11.85, 36.99], [0.12, 5.33, 36.93], [0.4, 8.73, 36.77], [2.84, 8.51, 35.46], [2.54, 11.94, 35.29], [4.55, 5.41, 35.21], [4.55, 8.52, 35.22], [4.62, 2.36, 35.21], [4.61, 11.7, 35.18], [2.82, 5.22, 35.1], [2.54, 2.37, 34.95], [0.1, 6.96, 34.46], [0.4, 4.12, 34.29], [2.19, 10.11, 34.38], [2.2, 7.0, 34.27], [2.1, 0.82, 34.23], [2.11, 3.9, 34.26], [0.12, 9.89, 34.22], [0.39, 0.81, 34.05], [2.81, 0.62, 32.66], [2.57, 3.97, 32.53], [4.55, 9.95, 32.51], [4.55, 0.61, 32.47], [4.58, 6.88, 32.28], [4.62, 3.65, 32.33], [2.84, 9.69, 32.51], [2.55, 6.87, 32.05], [0.1, 11.49, 31.8], [0.39, 8.64, 31.67], [2.2, 2.15, 31.38], [2.18, 11.42, 31.65], [1.91, 5.33, 31.79], [2.05, 8.53, 31.55], [0.13, 1.86, 31.38], [0.43, 5.27, 31.09]], "relaxed_positions_A": [[2.42, 1.59, 6.98], [0.01, 7.75, 6.73], [2.42, 5.28, 7.03], [0.0, 11.23, 7.22], [2.43, 8.71, 7.68], [0.0, 2.49, 7.56], [0.0, 4.4, 9.66], [2.42, 10.69, 9.69], [0.0, 7.98, 10.23], [2.42, 1.77, 10.31], [0.0, 11.58, 10.77], [2.42, 5.3, 10.74], [2.42, 7.2, 12.83], [4.84, 0.97, 12.83], [2.42, 10.79, 13.34], [0.0, 4.56, 13.34], [2.42, 1.92, 13.86], [0.0, 8.14, 13.86], [4.84, 10.03, 15.93], [2.42, 3.8, 15.93], [0.0, 1.16, 16.44], [2.42, 7.38, 16.44], [0.0, 4.74, 16.96], [2.42, 10.97, 16.96], [2.42, 0.4, 19.03], [4.84, 6.62, 19.03], [2.42, 3.98, 19.55], [0.0, 10.21, 19.55], [2.42, 7.57, 20.06], [0.0, 1.34, 20.06], [4.84, 3.22, 22.13], [2.42, 9.45, 22.13], [0.0, 6.81, 22.65], [2.42, 0.58, 22.65], [0.0, 10.39, 23.16], [2.42, 4.16, 23.16], [2.41, 6.03, 25.2], [0.0, 12.27, 25.29], [2.42, 9.63, 25.69], [4.84, 3.37, 25.78], [2.43, 0.72, 26.35], [4.83, 6.96, 26.22], [0.03, 8.94, 28.19], [2.41, 2.72, 28.35], [4.82, 0.09, 29.14], [2.36, 6.26, 28.7], [4.8, 3.54, 29.42], [2.46, 9.76, 29.19], [2.81, 10.77, 49.29], [2.56, 1.73, 49.08], [4.4, 7.68, 48.66], [4.31, 10.74, 48.73], [4.55, 4.58, 48.95], [4.57, 1.47, 48.96], [2.81, 7.46, 48.93], [2.54, 4.61, 48.73], [0.12, 9.21, 48.28], [0.41, 6.35, 48.2], [2.19, 12.4, 48.27], [2.14, 9.24, 48.2], [2.15, 3.02, 48.09], [2.14, 6.12, 48.08], [0.16, 12.1, 47.99], [0.4, 3.06, 47.84], [2.82, 2.9, 46.47], [2.53, 6.27, 46.35], [4.53, 12.23, 46.27], [4.52, 2.87, 46.29], [4.61, 9.2, 46.15], [4.62, 5.99, 46.19], [2.83, 12.02, 46.21], [2.52, 9.18, 46.03], [0.12, 1.31, 45.58], [0.41, 10.94, 45.39], [2.2, 4.44, 45.35], [2.21, 1.32, 45.34], [2.12, 7.62, 45.31], [2.13, 10.74, 45.3], [0.13, 4.21, 45.23], [0.4, 7.6, 45.09], [2.82, 7.4, 43.75], [2.54, 10.8, 43.59], [4.54, 4.28, 43.54], [4.54, 7.39, 43.53], [4.62, 1.24, 43.51], [4.62, 10.56, 43.48], [2.82, 4.09, 43.43], [2.54, 1.24, 43.25], [0.12, 5.84, 42.82], [0.4, 3.0, 42.64], [2.2, 8.98, 42.59], [2.2, 5.84, 42.56], [2.12, 12.15, 42.54], [2.12, 2.8, 42.53], [0.12, 8.74, 42.48], [0.4, 12.14, 42.32], [2.82, 11.93, 40.98], [2.54, 2.87, 40.83], [4.54, 8.81, 40.77], [4.54, 11.92, 40.76], [4.62, 5.77, 40.74], [4.62, 2.63, 40.71], [2.82, 8.61, 40.67], [2.54, 5.77, 40.49], [0.12, 10.36, 40.05], [0.4, 7.52, 39.88], [2.2, 1.05, 39.83], [2.2, 10.37, 39.8], [2.12, 4.22, 39.78], [2.12, 7.32, 39.77], [0.12, 0.81, 39.71], [0.4, 4.21, 39.56], [2.82, 4.0, 38.22], [2.54, 7.4, 38.06], [4.54, 0.89, 38.01], [4.54, 3.99, 38.0], [4.62, 10.3, 37.98], [4.62, 7.16, 37.95], [2.82, 0.69, 37.9], [2.54, 10.3, 37.72], [0.12, 2.44, 37.29], [0.4, 12.05, 37.11], [2.2, 5.58, 37.06], [2.2, 2.44, 37.03], [2.12, 8.75, 37.01], [2.12, 11.85, 37.0], [0.12, 5.34, 36.95], [0.4, 8.74, 36.79], [2.83, 8.51, 35.47], [2.54, 11.94, 35.3], [4.55, 5.42, 35.22], [4.55, 8.53, 35.23], [4.62, 2.37, 35.21], [4.62, 11.71, 35.19], [2.82, 5.23, 35.11], [2.54, 2.38, 34.97], [0.11, 6.97, 34.47], [0.4, 4.13, 34.3], [2.19, 10.11, 34.39], [2.2, 7.01, 34.26], [2.1, 0.82, 34.24], [2.12, 3.91, 34.27], [0.13, 9.89, 34.24], [0.39, 0.82, 34.06], [2.81, 0.63, 32.68], [2.56, 3.97, 32.54], [4.55, 9.95, 32.52], [4.55, 0.62, 32.47], [4.59, 6.88, 32.29], [4.62, 3.66, 32.33], [2.84, 9.7, 32.52], [2.56, 6.89, 32.04], [0.1, 11.5, 31.81], [0.4, 8.64, 31.69], [2.2, 2.16, 31.38], [2.18, 11.43, 31.64], [1.91, 5.34, 31.8], [2.05, 8.55, 31.54], [0.13, 1.87, 31.39], [0.43, 5.27, 31.09]], "largest_force_eV_per_A": 0.053}, "run_times": ["structure search with the learned potential PET-MAD and D3 (160 atoms): 544 s on 16 vCPUs (AMD EPYC).", "r²SCAN+rVV10 potentials and edges of a bulk crystal in our DFT code, 2 runs (6 to 16 atoms): 6 s each on 16 vCPUs (AMD EPYC).", "HSE06 band edges of a bulk crystal in our DFT code, 2 runs (6 to 16 atoms): 11 to 16 s each on 16 vCPUs (AMD EPYC).", "r²SCAN+rVV10 relaxation of a slab in our DFT code, 3 runs (48 to 160 atoms): 60 to 952 s each on 16 vCPUs (AMD EPYC, Intel Xeon).", "r²SCAN+rVV10 single point of a slab in our DFT code, 3 runs (48 to 160 atoms): 55 to 273 s each on 16 vCPUs (AMD EPYC, Intel Xeon)."]}